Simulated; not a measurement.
{"series": "Paramagnetic B on a site of a group-IV crystal, at the charge 0, with S = 1/2", "what_changes": "the host or the site, and with them perhaps the atom that holds the spin", "about": "These values are gathered from the members' own records, and the series may have further members that aren't given here. A pair of members is compared in the methods that have both. The methods disagree on it if two put it in opposite orders, each by more than any stated margin, and it's otherwise too close to tell if one is within that margin. Signs are counted likewise. A percentage is null where the mean size is within the margin. Agreement between methods doesn't show that they're right.", "quantities": [{"quantity": "the isotropic hyperfine coupling of ¹¹B, in MHz", "methods_and_checks": ["These are calculated by DFT in VASP, in HSE06, a dielectric-dependent PBE0, r²SCAN and PBEsol, all at HSE06's static structure, with no spin–orbit coupling. Even in the hybrids, a small isotropic part can be off by tens of per cent or more for that reason, as each record's tests on radicals show. Each cell has one k-point. For the same spin density a coupling goes as 1/S. Against measured couplings, HSE06's median error in size was 7% for nuclei other than transition-metal guests' own, which passed our check, and 39% for those, which missed it: d³ and d⁵ ions were too small, and the d⁷ and d⁸ ions of Co, Ni and Cu too large."], "members": [{"member": "B_C(0) in 3C-SiC", "note": "its own record has a further note", "HSE06": 8.64, "DD-PBE0": 9.25, "PBEsol": 11.2}, {"member": "B_C(0) in 4H-SiC", "note": "on the quasi-cubic site of C", "HSE06": 7.55, "DD-PBE0": 7.54, "PBEsol": 7.91}, {"member": "B_Si(0) in 3C-SiC", "note": "its own record has a further note", "HSE06": -2.14, "DD-PBE0": -0.39, "r²SCAN": -4.77, "PBEsol": 5.29}, {"member": "B_Si(0) in 4H-SiC", "note": "on the hexagonal site of Si", "HSE06": -3.15, "DD-PBE0": -1.33, "r²SCAN": -6.43, "PBEsol": 3.86}]}, {"quantity": "the net spin in the space that is nearer to the guest than to any other atom, in electrons", "methods_and_checks": ["These are calculated by DFT in VASP, in HSE06, a dielectric-dependent PBE0, r²SCAN and PBEsol, all at HSE06's static structure, with no spin–orbit coupling. Even in the hybrids, a small isotropic part can be off by tens of per cent or more for that reason, as each record's tests on radicals show. Each cell has one k-point. For the same spin density a coupling goes as 1/S. Against measured couplings, HSE06's median error in size was 7% for nuclei other than transition-metal guests' own, which passed our check, and 39% for those, which missed it: d³ and d⁵ ions were too small, and the d⁷ and d⁸ ions of Co, Ni and Cu too large."], "members": [{"member": "B_C(0) in 3C-SiC", "note": "its own record has a further note", "HSE06": 0.332, "DD-PBE0": 0.308, "r²SCAN": 0.296, "PBEsol": 0.244}, {"member": "B_C(0) in 4H-SiC", "note": "on the quasi-cubic site of C", "HSE06": 0.326, "DD-PBE0": 0.3, "r²SCAN": 0.294, "PBEsol": 0.237}, {"member": "B_Si(0) in 3C-SiC", "note": "its own record has a further note", "HSE06": 0.029, "DD-PBE0": 0.028, "r²SCAN": 0.019, "PBEsol": 0.027}, {"member": "B_Si(0) in 4H-SiC", "note": "on the hexagonal site of Si", "HSE06": 0.026, "DD-PBE0": 0.025, "r²SCAN": 0.017, "PBEsol": 0.024}], "agreement": {"margin": 0.02, "all methods": {"on_each_member's_sign": {"agree": 2, "disagree": 0, "too_close_to_tell": 2}, "on_each_pair's_order": {"agree": 4, "disagree": 0, "too_close_to_tell": 2}}, "DD-PBE0 against HSE06": {"on_each_member's_sign": {"agree": 4, "disagree": 0}, "on_each_pair's_order": {"agree": 4, "disagree": 0, "too_close_to_tell": 2}, "mean_difference": -0.013, "mean_absolute_difference_as_percent_of_the_mean_size": 7.3, "mean_absolute_difference_in_changes_between_members_as_percent_of_their_mean_size": 8.1}, "r²SCAN against HSE06": {"on_each_member's_sign": {"agree": 2, "disagree": 0, "too_close_to_tell": 2}, "on_each_pair's_order": {"agree": 4, "disagree": 0, "too_close_to_tell": 2}, "mean_difference": -0.0218, "mean_absolute_difference_as_percent_of_the_mean_size": 12.2, "mean_absolute_difference_in_changes_between_members_as_percent_of_their_mean_size": 8.5}, "PBEsol against HSE06": {"on_each_member's_sign": {"agree": 4, "disagree": 0}, "on_each_pair's_order": {"agree": 4, "disagree": 0, "too_close_to_tell": 2}, "mean_difference": -0.0453, "mean_absolute_difference_as_percent_of_the_mean_size": 25.4, "mean_absolute_difference_in_changes_between_members_as_percent_of_their_mean_size": 28.6}}}]}